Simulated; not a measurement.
{"material": "Pm-3m HfRu(100) on P-31m SrSb₂O₆(10-12)", "family": "metals on semiconductors and insulators", "design": {"substrate": "SrSb2O6", "film": "HfRu", "fit": 1}, "method": "One abrupt interface between two stoichiometric slabs in vacuum, at 0 K, with the film strained to the substrate. Indices are on the axes of each space group's standard setting. Each crystal was relaxed beforehand in r²SCAN+rVV10 in VASP. The learned potential PET-MAD ranked its faces and endings, and with D3 chose the arrangement, and but for magnetic metals and some other magnets set the film's thinning and inner displacements and each slab's far face, which DFT holds as they are. r²SCAN+rVV10 in our DFT code (PAW, 480 eV, dipole correction) relaxed up to 6 Å on each side of the interface, and the same atoms of each slab alone, for up to three pairs of endings. The values are those of the pair with the highest work of separation less the cost of its two cuts, which is the potential's less what the bare slabs gain in DFT. Band edges are those of the unstrained bulk crystals in HSE06, plus any spin–orbit shift from r²SCAN in VASP, lined up by the atoms' potentials in each slab's middle, and followed to the interface along any field there.", "check_against_measurements": {"summary": "The barriers were compared with published measurements on 249 pairs, whatever face was measured and with a pair's two barriers related by its measured gap, and were 0.45 eV off for electrons and 0.53 for holes (root mean square), with the largest misses on wide gaps. Their differences between two substrates under one metal beat predicting none, though for electrons only narrowly without the gaps of over 5 eV, but those between two metals on one substrate didn't: they were 0.44 eV off against 0.38, though 70% of those measured at 0.2 eV or more had the right sign. The works were compared with those of 62 pairs, mostly from liquid drops on ceramics or glass and then raised by 28% (the median by which the solid metals' calculated surface energies exceed their liquids' measured surface tensions), and were 0.76 J/m² too high on average, most of all on nitrides, SiC and diamond, and their differences were worse than predicting none (1.04 against 0.54 J/m²). The dipole is unchecked. Where two metals' barriers were calculated to differ by 0.65 eV or more, the measured difference was typically a third of that, so a ranking of metals is the calculation's, and may not hold in real contacts. The 25 electron barriers that were calculated at 0.6 eV or less, with 1.5 eV or more for holes, were 0.5 eV too low on average. About a fifth of the library was added after this comparison: most of its magnets, ordered alloys and semimetals, every crystal of over 24 atoms, and those with Pr, Nd or a noble gas. Eleven electron barriers with those metals, seven of them Cr's, were then 0.77 eV off, or 0.43 without Cr on BN, which was 2.2 eV too low. Three more were stopped unfinished.", "properties": {"electron barrier": {"bar": "missed, with an error in a change of substrate of 0.63 eV, against a bar of 0.40 and 1.31 for predicting no change", "least_change_taken_as_resolved": "0.65 eV"}, "hole barrier": {"bar": "missed, with an error in a change of substrate of 0.80 eV, against a bar of 0.40 and 1.71 for predicting no change", "least_change_taken_as_resolved": "0.8 eV"}}, "failed": {"a barrier's change between two metals on one substrate": "an error of 0.44 eV, against a bar of 0.40 and 0.38 for predicting no change", "work of separation": "an error in a change of 1.04 J/m², against a bar of 0.45 and 0.54 for predicting no change"}}, "warnings": ["Nothing tests how far the two crystals would react in time, or whether this interface could be grown. Other faces, endings or oxygen contents can give very different values."], "caution": "Some of these results are doubtful; see the notes after them.", "substrate": {"formula": "SrSb2O6", "space_group": "P-31m", "lattice_lengths_A": [5.286, 5.286, 5.347], "face": "(10-12)", "cells_in_the_ending": 1, "outer_planes_before_relaxing": "SbO, O at 0.5 Å, SrO₂ at 1.0 Å, SbO at 1.6 Å", "on_the_relaxed_bare_face": "each element's outermost atom lies at a depth of 0.0 Å for O, 0.7 Å for Sb and 1.1 Å for Sr", "hse06_gap_eV": 4.86, "r2scan_rvv10_gap_without_spin_orbit_coupling_eV": 3.7, "spin_orbit_coupling_included": true, "bare_ionisation_energy_eV": 8.81, "bare_electron_affinity_eV": 3.95}, "film": {"formula": "HfRu", "space_group": "Pm-3m", "lattice_lengths_A": [3.219, 3.219, 3.219], "face": "(100)", "cells_in_the_ending": 1, "outer_planes_before_relaxing": "Hf, Ru at 1.6 Å", "on_the_relaxed_bare_face": "each element's outermost atom lies at a depth of 0.0 Å for Hf and 1.4 Å for Ru", "note": "The lattice lengths are the unstrained crystal's, and the bare levels the strained film's.", "bare_work_function_eV": 4.09}, "fit": "10 cells of HfRu(100) on 2 of SrSb₂O₆(10-12), with [03-1] along [1-210], in 112.1 Å² and 224 atoms; the film is strained by +4.2% and +3.8% in the plane and −1.3% along its normal", "values": {"electron_barrier_eV": 0.18, "hole_barrier_eV": 4.67, "work_of_separation_J_per_m2": 4.56, "shortest_distance_across_A": 1.86, "interface_dipole_eV": -0.05}, "standard_errors": {"electron_barrier_eV": 0.2, "hole_barrier_eV": 0.2, "interface_dipole_eV": 0.2}, "definitions": {"electron_barrier_eV": "The substrate's conduction edge less the Fermi level.", "hole_barrier_eV": "The Fermi level less the substrate's valence edge.", "work_of_separation_J_per_m2": "The energy to part the interface into two relaxed slabs, with the film still strained.", "shortest_distance_across_A": "The shortest distance between an atom of the substrate and one of the film.", "interface_dipole_eV": "How far joining raises the film's levels against the substrate's, from where a common vacuum level puts them.", "standard_errors": "Rough allowances for tied endings, a field in a slab, charge in r²SCAN's bands or a semimetal's gap on the k-mesh. They aren't statistical, and leave out the method's own error."}, "search": ["the learned potential PET-MAD, with D3's dispersion, relaxed 32 placings of 2 pairs of endings, and has a work of separation of 4.65 J/m² for this one", "SrSb₂O₆ ends, before relaxing and in one cell of its face, in SbO, O at 0.5 Å, SrO₂ at 1.0 Å, SbO at 1.6 Å", "HfRu ends, before relaxing and in one cell of its face, in Hf, Ru at 1.6 Å"], "other_endings": [], "bonding": "shortest distance across 1.86 Å (Hf–O, the film's atom first); contacts within 1.17 times their covalent radii and 0.7 Å of both atoms' shortest: Hf–O 15.2 per nm² at 1.86–2.25 Å, Ru–O 0.9 per nm² at 2.23 Å", "structure": {"cell_A": [[10.572, 0.0, 0.0], [0.0, 10.603, 0.0], [0.0, 0.0, 44.8]], "symbols": "O Sb O O Sr O O Sb O O Sb O O Sr O O Sb O O Sb O O Sr O O Sb O O Sb O O Sr O O Sb O O Sb O O Sr O O Sb O O Sb O O Sr O O Sb O O Sb O O Sr O O Sb O O Sb O O Sr O O Sb O O Sb O O Sr O O Sb O O Sb O O Sr O O Sb O O Sb O O Sr O O Sb O O Sb O O Sr O O Sb O O Sb O O Sr O O Sb O O Sb O O Sr O O Sb O O Sb O O Sr O O Sb O O Sb O O Sr O O Sb O Ru Hf Ru Hf Ru Hf Ru Hf Ru Hf Ru Hf Ru Hf Ru Hf Ru Hf Ru Hf Ru Hf Ru Hf Ru Hf Ru Hf Ru Hf Ru Hf Ru Hf Ru Hf Ru Hf Ru Hf Ru Hf Ru Hf Ru Hf Ru Hf Ru Hf Ru Hf Ru Hf Ru Hf Ru Hf Ru Hf Ru Hf Ru Hf Ru Hf Ru Hf Ru Hf Ru Hf Ru Hf Ru Hf Ru Hf Ru Hf", "substrate_atoms": 144, "positions_from_the_learned_potential_A": [[3.18, 9.72, 6.79], [2.91, 7.9, 7.46], [2.02, 6.42, 6.78], [1.01, 0.94, 7.59], [2.6, 4.29, 7.91], [4.48, 7.19, 8.12], [3.61, 1.9, 8.16], [2.61, 0.16, 8.43], [1.99, 8.86, 8.9], [0.6, 3.42, 9.05], [10.56, 1.49, 9.19], [4.27, 10.4, 9.49], [3.61, 4.82, 10.02], [10.56, 8.17, 10.15], [1.64, 0.8, 10.09], [1.0, 5.81, 10.56], [5.28, 4.1, 10.84], [4.62, 2.24, 10.96], [3.29, 7.29, 11.46], [2.63, 5.42, 11.65], [1.64, 3.71, 11.91], [1.0, 8.79, 12.32], [2.64, 1.44, 12.41], [4.29, 4.69, 12.49], [3.64, 9.76, 12.89], [2.64, 8.06, 13.18], [1.99, 6.18, 13.36], [0.65, 0.65, 13.76], [0.0, 9.38, 13.94], [4.29, 7.67, 14.23], [3.64, 2.14, 14.63], [-0.0, 5.39, 14.71], [1.65, 8.65, 14.8], [1.0, 3.11, 15.2], [5.29, 1.41, 15.48], [4.64, 10.14, 15.67], [3.29, 4.6, 16.07], [2.64, 2.73, 16.25], [1.65, 1.02, 16.54], [1.0, 6.09, 16.94], [2.64, 9.35, 17.02], [4.29, 2.0, 17.11], [3.64, 7.07, 17.51], [2.64, 5.36, 17.79], [1.99, 3.49, 17.98], [0.65, 8.56, 18.38], [0.0, 6.68, 18.56], [4.29, 4.98, 18.85], [3.64, 10.05, 19.25], [-0.0, 2.7, 19.33], [1.63, 5.92, 19.42], [1.0, 0.45, 19.88], [5.3, 9.31, 20.09], [4.63, 7.44, 20.29], [3.44, 1.91, 20.74], [2.66, 0.04, 20.89], [1.62, 8.94, 21.22], [1.44, 3.67, 21.81], [2.69, 6.5, 21.45], [4.3, 9.83, 21.75], [4.14, 4.65, 22.17], [3.05, 2.76, 22.52], [2.12, 0.75, 22.63], [0.94, 6.17, 23.25], [0.25, 4.23, 23.36], [4.19, 1.99, 25.58], [6.1, 8.55, 25.65], [0.2, 10.42, 23.7], [2.54, 4.46, 25.65], [3.4, 9.82, 25.78], [7.64, 7.52, 24.67], [4.98, 5.61, 25.92], [8.47, 9.72, 6.79], [8.2, 7.9, 7.46], [7.31, 6.42, 6.78], [6.3, 0.94, 7.59], [7.89, 4.29, 7.91], [9.77, 7.19, 8.12], [8.9, 1.9, 8.16], [7.9, 0.16, 8.43], [7.28, 8.86, 8.9], [5.89, 3.42, 9.05], [5.28, 1.49, 9.19], [9.56, 10.4, 9.49], [8.89, 4.82, 10.02], [5.27, 8.17, 10.15], [6.93, 0.8, 10.09], [6.29, 5.81, 10.56], [10.56, 4.1, 10.84], [9.91, 2.24, 10.96], [8.58, 7.29, 11.46], [7.92, 5.42, 11.65], [6.92, 3.71, 11.91], [6.28, 8.79, 12.32], [7.93, 1.44, 12.41], [9.58, 4.69, 12.49], [8.93, 9.76, 12.89], [7.93, 8.06, 13.18], [7.28, 6.18, 13.36], [5.94, 0.65, 13.76], [5.29, 9.38, 13.94], [9.58, 7.67, 14.23], [8.93, 2.14, 14.63], [5.29, 5.39, 14.71], [6.93, 8.65, 14.8], [6.28, 3.11, 15.2], [10.57, 1.41, 15.48], [9.92, 10.14, 15.67], [8.58, 4.6, 16.07], [7.93, 2.73, 16.25], [6.93, 1.02, 16.54], [6.28, 6.09, 16.94], [7.93, 9.35, 17.02], [9.58, 2.0, 17.11], [8.93, 7.07, 17.51], [7.93, 5.36, 17.79], [7.28, 3.49, 17.98], [5.94, 8.56, 18.38], [5.29, 6.68, 18.56], [9.58, 4.98, 18.85], [8.93, 10.05, 19.25], [5.29, 2.7, 19.33], [6.91, 5.9, 19.42], [6.27, 0.43, 19.84], [10.56, 9.32, 20.09], [9.96, 7.43, 20.3], [8.65, 1.86, 20.88], [7.9, 0.02, 20.92], [6.95, 8.87, 21.12], [6.67, 3.52, 22.19], [8.01, 6.48, 21.45], [9.54, 9.82, 21.74], [9.31, 4.56, 22.22], [8.21, 2.46, 22.82], [7.14, 0.66, 22.67], [6.48, 6.21, 23.41], [5.56, 4.47, 23.55], [0.27, 1.36, 25.43], [0.25, 8.52, 25.27], [5.02, 0.02, 23.92], [7.3, 2.86, 25.26], [8.48, 9.74, 25.8], [1.38, 6.94, 25.0], [10.56, 5.66, 25.76], [2.59, 2.8, 38.02], [3.65, 0.68, 36.79], [2.59, 2.8, 35.08], [3.65, 0.67, 33.56], [2.61, 2.8, 31.91], [3.67, 0.69, 30.33], [2.59, 2.8, 28.73], [3.7, 0.75, 27.06], [3.65, 5.98, 38.02], [4.71, 3.86, 36.79], [3.65, 5.98, 35.08], [4.71, 3.85, 33.56], [3.66, 5.96, 31.91], [4.72, 3.85, 30.17], [3.56, 6.03, 28.77], [4.25, 3.81, 26.47], [4.71, 9.16, 38.02], [5.76, 7.04, 36.79], [4.71, 9.16, 35.08], [5.76, 7.03, 33.56], [4.72, 9.16, 31.93], [5.76, 7.0, 30.33], [4.73, 9.11, 28.81], [5.85, 6.92, 27.05], [9.99, 3.86, 38.02], [0.48, 1.74, 36.79], [9.99, 3.86, 35.08], [0.48, 1.73, 33.56], [9.99, 3.85, 31.92], [0.48, 1.74, 30.39], [9.98, 3.87, 28.75], [0.44, 1.71, 27.24], [0.48, 7.04, 38.02], [1.54, 4.92, 36.79], [0.48, 7.04, 35.08], [1.53, 4.91, 33.56], [0.49, 7.03, 31.92], [1.56, 4.93, 30.37], [0.44, 7.09, 28.76], [1.44, 4.91, 27.24], [1.53, 10.22, 38.02], [2.59, 8.1, 36.79], [1.54, 10.22, 35.08], [2.59, 8.09, 33.56], [1.54, 10.23, 31.92], [2.61, 8.09, 30.35], [1.55, 10.21, 28.76], [2.81, 8.45, 27.14], [6.82, 4.92, 38.02], [7.88, 2.8, 36.79], [6.82, 4.92, 35.08], [7.88, 2.79, 33.56], [6.81, 4.9, 31.92], [7.86, 2.78, 30.33], [6.91, 4.94, 28.74], [7.71, 2.8, 27.1], [7.88, 8.1, 38.02], [8.94, 5.98, 36.79], [7.88, 8.1, 35.08], [8.93, 5.97, 33.56], [7.88, 8.08, 31.92], [8.93, 5.95, 30.37], [7.92, 8.11, 28.76], [9.04, 6.01, 27.17], [8.93, 0.68, 38.02], [9.99, 9.16, 36.79], [8.94, 0.68, 35.08], [9.99, 9.15, 33.56], [8.93, 0.67, 31.94], [10.01, 9.16, 30.34], [8.96, 0.67, 28.79], [9.97, 9.19, 27.04], [5.76, 1.74, 38.02], [6.82, 10.22, 36.79], [5.76, 1.74, 35.08], [6.82, 10.22, 33.56], [5.76, 1.74, 31.91], [6.84, 10.21, 30.35], [5.8, 1.65, 28.72], [6.96, 9.94, 27.09]], "relaxed_positions_A": [[3.18, 9.72, 6.79], [2.91, 7.9, 7.46], [2.02, 6.42, 6.78], [1.01, 0.94, 7.59], [2.6, 4.29, 7.91], [4.48, 7.19, 8.12], [3.61, 1.9, 8.16], [2.61, 0.16, 8.43], [1.99, 8.86, 8.9], [0.6, 3.42, 9.05], [10.56, 1.49, 9.19], [4.27, 10.4, 9.49], [3.61, 4.82, 10.02], [10.56, 8.17, 10.15], [1.64, 0.8, 10.09], [1.0, 5.81, 10.56], [5.28, 4.1, 10.84], [4.62, 2.24, 10.96], [3.29, 7.29, 11.46], [2.63, 5.42, 11.65], [1.64, 3.71, 11.91], [1.0, 8.79, 12.32], [2.64, 1.44, 12.41], [4.29, 4.69, 12.49], [3.64, 9.76, 12.89], [2.64, 8.06, 13.18], [1.99, 6.18, 13.36], [0.65, 0.65, 13.76], [0.0, 9.38, 13.94], [4.29, 7.67, 14.23], [3.64, 2.14, 14.63], [0.0, 5.39, 14.71], [1.65, 8.65, 14.8], [1.0, 3.11, 15.2], [5.29, 1.41, 15.48], [4.64, 10.14, 15.67], [3.29, 4.6, 16.07], [2.64, 2.73, 16.25], [1.65, 1.02, 16.54], [1.0, 6.09, 16.94], [2.64, 9.35, 17.02], [4.29, 2.0, 17.11], [3.64, 7.07, 17.51], [2.64, 5.36, 17.79], [1.99, 3.49, 17.98], [0.65, 8.56, 18.38], [0.0, 6.68, 18.56], [4.29, 4.98, 18.85], [3.64, 10.05, 19.25], [0.0, 2.7, 19.33], [1.63, 5.92, 19.4], [1.01, 0.43, 19.8], [5.29, 9.32, 20.1], [4.64, 7.43, 20.28], [3.43, 1.9, 20.77], [2.63, 0.04, 20.88], [1.64, 8.91, 21.14], [1.39, 3.67, 21.73], [2.68, 6.49, 21.48], [4.27, 9.84, 21.74], [4.09, 4.69, 22.36], [2.93, 2.71, 22.55], [1.97, 0.76, 22.56], [0.78, 6.2, 23.1], [0.21, 4.26, 23.32], [4.36, 1.91, 25.57], [6.25, 8.6, 25.54], [-0.06, 10.59, 23.8], [2.78, 4.44, 25.61], [3.46, 9.71, 25.67], [7.87, 7.66, 24.64], [4.13, 6.57, 26.54], [8.47, 9.72, 6.79], [8.2, 7.9, 7.46], [7.31, 6.42, 6.78], [6.3, 0.94, 7.59], [7.89, 4.29, 7.91], [9.77, 7.19, 8.12], [8.9, 1.9, 8.16], [7.9, 0.16, 8.43], [7.28, 8.86, 8.9], [5.89, 3.42, 9.05], [5.28, 1.49, 9.19], [9.56, 10.4, 9.49], [8.89, 4.82, 10.02], [5.27, 8.17, 10.15], [6.93, 0.8, 10.09], [6.29, 5.81, 10.56], [10.56, 4.1, 10.84], [9.91, 2.24, 10.96], [8.58, 7.29, 11.46], [7.92, 5.42, 11.65], [6.92, 3.71, 11.91], [6.28, 8.79, 12.32], [7.93, 1.44, 12.41], [9.58, 4.69, 12.49], [8.93, 9.76, 12.89], [7.93, 8.06, 13.18], [7.28, 6.18, 13.36], [5.94, 0.65, 13.76], [5.29, 9.38, 13.94], [9.58, 7.67, 14.23], [8.93, 2.14, 14.63], [5.29, 5.39, 14.71], [6.93, 8.65, 14.8], [6.28, 3.11, 15.2], [10.57, 1.41, 15.48], [9.92, 10.14, 15.67], [8.58, 4.6, 16.07], [7.93, 2.73, 16.25], [6.93, 1.02, 16.54], [6.28, 6.09, 16.94], [7.93, 9.35, 17.02], [9.58, 2.0, 17.11], [8.93, 7.07, 17.51], [7.93, 5.36, 17.79], [7.28, 3.49, 17.98], [5.94, 8.56, 18.38], [5.29, 6.68, 18.56], [9.58, 4.98, 18.85], [8.93, 10.05, 19.25], [5.29, 2.7, 19.33], [6.91, 5.9, 19.41], [6.25, 0.43, 19.82], [10.56, 9.33, 20.09], [9.94, 7.43, 20.28], [8.55, 1.91, 20.81], [7.9, 0.08, 20.91], [6.94, 8.91, 21.1], [6.54, 3.48, 22.42], [7.97, 6.53, 21.52], [9.55, 9.86, 21.71], [9.16, 4.54, 22.32], [8.17, 2.49, 22.95], [7.16, 0.64, 22.67], [6.42, 6.32, 23.45], [5.52, 4.61, 23.71], [0.47, 1.67, 25.29], [0.18, 8.52, 25.07], [5.16, -0.14, 23.93], [7.51, 2.79, 25.07], [8.59, 9.71, 25.67], [1.34, 6.99, 24.87], [10.62, 5.61, 25.62], [2.71, 2.75, 37.85], [3.77, 0.63, 36.62], [2.71, 2.75, 34.92], [3.77, 0.63, 33.4], [2.71, 2.75, 31.77], [3.78, 0.64, 30.23], [2.71, 2.75, 28.61], [3.76, 0.63, 26.99], [3.77, 5.93, 37.85], [4.83, 3.81, 36.62], [3.77, 5.93, 34.92], [4.82, 3.81, 33.4], [3.77, 5.91, 31.76], [4.83, 3.81, 30.08], [3.79, 5.96, 28.66], [4.34, 3.65, 26.54], [4.82, 9.12, 37.85], [5.88, 6.99, 36.62], [4.83, 9.11, 34.92], [5.88, 6.99, 33.4], [4.83, 9.11, 31.79], [5.9, 6.97, 30.23], [4.88, 9.09, 28.71], [6.0, 7.07, 27.01], [10.11, 3.81, 37.85], [0.6, 1.69, 36.62], [10.11, 3.81, 34.92], [0.6, 1.69, 33.4], [10.1, 3.81, 31.77], [0.59, 1.69, 30.27], [10.06, 3.82, 28.61], [0.55, 1.68, 27.14], [0.59, 7.0, 37.85], [1.65, 4.87, 36.62], [0.6, 6.99, 34.92], [1.65, 4.87, 33.4], [0.6, 6.99, 31.77], [1.68, 4.89, 30.23], [0.62, 7.03, 28.59], [1.5, 4.82, 27.06], [1.65, 10.18, 37.85], [2.71, 8.05, 36.62], [1.65, 10.17, 34.92], [2.71, 8.05, 33.4], [1.66, 10.18, 31.79], [2.72, 8.05, 30.21], [1.64, 10.18, 28.65], [3.03, 8.25, 26.98], [6.94, 4.87, 37.85], [8.0, 2.75, 36.62], [6.94, 4.87, 34.92], [8.0, 2.75, 33.4], [6.93, 4.86, 31.75], [7.97, 2.75, 30.2], [6.97, 4.9, 28.53], [7.85, 2.75, 26.97], [8.0, 8.06, 37.85], [9.05, 5.93, 36.62], [8.0, 8.05, 34.92], [9.05, 5.93, 33.4], [8.01, 8.04, 31.78], [9.06, 5.92, 30.24], [8.05, 8.07, 28.66], [9.1, 5.92, 27.06], [9.05, 0.63, 37.85], [10.11, 9.11, 36.62], [9.05, 0.63, 34.92], [10.11, 9.11, 33.4], [9.05, 0.64, 31.79], [10.13, 9.12, 30.23], [9.05, 0.63, 28.65], [10.1, 9.1, 26.98], [5.88, 1.69, 37.85], [6.94, 10.17, 36.62], [5.88, 1.69, 34.92], [6.94, 10.17, 33.4], [5.88, 1.7, 31.77], [6.95, 10.19, 30.25], [5.93, 1.6, 28.59], [7.13, 10.02, 27.05]], "largest_force_eV_per_A": 0.046}, "notes_on_the_results": {"known_limit": "Against measurements of liquid metals on crystals with a gap, this method's works of separation did worse than predicting no change. They are those of ideal, clean faces, and can be many times the measured ones, above all on diamond, SiC and nitrides. ", "warnings": ["The Fermi level has reached r²SCAN's own conduction band, whose carriers hold it back, so the barriers are less sure. The edges are read just behind the relaxed atoms.", "The joined cell has rearranged, moving an atom of O in SrSb₂O₆ by 3.3 Å, and another search could end elsewhere.", "The crystals have begun to react or mix, and the values include that. These atoms have lost at least half of their shortest bonds to their own crystal, and are bonded to the other: 7 O of SrSb₂O₆ (from Sb to Hf) and 1 Sb of SrSb₂O₆ (from O to Hf)."]}, "run_times": ["structure search with the learned potential PET-MAD and D3 (224 atoms): 848 s on 16 vCPUs (AMD EPYC).", "r²SCAN+rVV10 potentials and edges of a bulk crystal in our DFT code (9 atoms): 5 s on 16 vCPUs (AMD EPYC).", "HSE06 band edges of a bulk crystal in our DFT code (9 atoms): 9 s on 16 vCPUs (AMD EPYC).", "r²SCAN+rVV10 relaxation of a slab in our DFT code, 3 runs (80 to 224 atoms): 175 to 1,185 s each on 16 vCPUs (Intel Xeon).", "r²SCAN+rVV10 single point of a slab in our DFT code (224 atoms): 1,223 s on 60 vCPUs (Intel Xeon).", "r²SCAN+rVV10 single point of a slab in our DFT code, 2 runs (80 to 144 atoms): 321 to 335 s each on 16 vCPUs (Intel Xeon)."]}